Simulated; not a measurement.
{"formula": "Ta11Nb", "space_group": "Cmmm", "property": "Bader charges", "method": {"name": "r²SCAN, with Bader's analysis of the density", "program": "our DFT code", "known_error": "In our tests on over 100 crystals, our DFT code's and VASP's mean charges of an element differed by 0.01 e in the median, and by about 0.3 e at most, in perchlorates, where our DFT code's match a calculation with all the electrons."}, "notes": ["A Bader charge is not an oxidation state: in a salt it's usually smaller, and in an alloy it also counts how the atoms share the space.", "Our own script averages the atoms' charges, and gives any maximum of the density on a bond between two like atoms of a non-metal or metalloid to those atoms.", "Electrons between the atoms, as in an electride, count as an atom's unless the density has a maximum there.", "The values leave out spin–orbit coupling."], "structure": {"cell": {"a": 4.671, "b": 14.017, "c": 6.62}, "sites": [["Ta", "2a", 0, 0, 0], ["Ta", "4i", 0, 0.3336, 0], ["Ta", "4j", 0, 0.3312, 0.5], ["Ta", "4l", 0, 0.5, 0.2521], ["Ta", "8n", 0, 0.1659, 0.2497], ["Nb", "2d", 0, 0, 0.5]], "relaxed_in": "r²SCAN", "starting_structure": "a guess, made by putting other elements into another crystal's structure, and relaxing or resizing it with learned potentials"}, "values": {"mean_charges_e": {"Ta": -0.02, "Nb": 0.17}, "mean_basin_volumes_Å3": {"Ta": 18.2, "Nb": 16.9}}, "ground_state": {"method": "r²SCAN", "program": "our DFT code", "energy_above_hull_meV_per_atom": 8, "magnetic_order": "none"}, "run_times": {"this_property": ["Our DFT code, r²SCAN single point with Bader charges (12 atoms, 432 k-points): 29 s on 16 vCPUs (AMD EPYC)."]}}